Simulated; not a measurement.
{"series": "Adsorption of the compounds MCl4 on α-cristobalite SiO₂(101) with 4.9 F per nm², beyond DFT", "what_changes": "the central atom M", "about": "These values are gathered from the members' own records, and the series may have further members that aren't given here. A pair of members is compared in the methods that have both. The methods disagree on it if two put it in opposite orders, each by more than any stated margin, and it's otherwise too close to tell if one is within that margin. Signs are counted likewise. A percentage is null where the mean size is within the margin. Agreement between methods doesn't show that they're right.", "quantities": [{"quantity": "adsorption energy, in eV", "methods_and_checks": ["Plane-wave PAW DFT, with one adsorbate in a periodic slab's cell. A learned potential proposed the poses, r²SCAN+rVV10 relaxed the best, and the other functionals took its lowest structure, which they relaxed again on metals and left as it was elsewhere, so another form may be lower in them. Each value is for the lowest structure found in which the adsorbate stays whole, counted from the clean slab and the free adsorbate, and is negative for binding. A member that reacted in every start, or in effect in its lowest structure, is missing. Reactions weren't searched for and no barrier was calculated, so a member with no remark on a lower product may be only metastable too. Members can also differ in their cell, as each one's coverage shows, and unlike surfaces in their slab's thickness and in how fully they're ended. The methods beyond DFT are single points on r²SCAN+rVV10's structures. The RPA takes the whole slab and PBEsol's orbitals, and rSE adds renormalised single excitations. A CCSD(T)-corrected value is RPA+rSE's on the slab, or failing that r²SCAN+rVV10's, plus CCSD(T)'s difference from it on a capped cluster."], "members": [{"member": "SiCl4", "note": "0.6 per nm²; no bond to the surface; in r²SCAN+rVV10 its class is unchecked against measurements; in CCSD(T) its class is unchecked against measurements", "CCSD(T)-corrected": -0.31, "RPA+rSE": -0.33, "RPA": -0.26, "r²SCAN+rVV10": -0.37, "rev-vdW-DF2": -0.3, "RPBE-D3": -0.33, "HSE06-D3": -0.43, "ωB97M-V": -0.39}, {"member": "HfCl4", "note": "0.6 per nm²; Hf bonded to the surface's F at 2.56 Å; in r²SCAN+rVV10 its class is unchecked against measurements; in CCSD(T) its class is unchecked against measurements", "CCSD(T)-corrected": -0.38, "RPA+rSE": -0.42, "RPA": -0.3, "r²SCAN+rVV10": -0.45, "rev-vdW-DF2": -0.31, "RPBE-D3": -0.3, "HSE06-D3": -0.5, "ωB97M-V": -0.47}], "agreement": {"margin": 0.05, "all methods": {"on_each_member's_sign": {"agree": 2, "disagree": 0}, "on_each_pair's_order": {"agree": 0, "disagree": 0, "too_close_to_tell": 1}}, "RPA+rSE against CCSD(T)-corrected": {"on_each_member's_sign": {"agree": 2, "disagree": 0}, "on_each_pair's_order": {"agree": 1, "disagree": 0}, "mean_difference": -0.03, "mean_absolute_difference_as_percent_of_the_mean_size": 8.7, "mean_absolute_difference_in_changes_between_members_as_percent_of_their_mean_size": 28.6}, "RPA against CCSD(T)-corrected": {"on_each_member's_sign": {"agree": 2, "disagree": 0}, "on_each_pair's_order": {"agree": 0, "disagree": 0, "too_close_to_tell": 1}, "mean_difference": 0.065, "mean_absolute_difference_as_percent_of_the_mean_size": 18.8, "mean_absolute_difference_in_changes_between_members_as_percent_of_their_mean_size": 42.9}, "r²SCAN+rVV10 against CCSD(T)-corrected": {"on_each_member's_sign": {"agree": 2, "disagree": 0}, "on_each_pair's_order": {"agree": 1, "disagree": 0}, "mean_difference": -0.065, "mean_absolute_difference_as_percent_of_the_mean_size": 18.8, "mean_absolute_difference_in_changes_between_members_as_percent_of_their_mean_size": 14.3}, "rev-vdW-DF2 against CCSD(T)-corrected": {"on_each_member's_sign": {"agree": 2, "disagree": 0}, "on_each_pair's_order": {"agree": 0, "disagree": 0, "too_close_to_tell": 1}, "mean_difference": 0.04, "mean_absolute_difference_as_percent_of_the_mean_size": 11.6, "mean_absolute_difference_in_changes_between_members_as_percent_of_their_mean_size": 85.7}, "RPBE-D3 against CCSD(T)-corrected": {"on_each_member's_sign": {"agree": 2, "disagree": 0}, "on_each_pair's_order": {"agree": 0, "disagree": 0, "too_close_to_tell": 1}, "mean_difference": 0.03, "mean_absolute_difference_as_percent_of_the_mean_size": 14.5, "mean_absolute_difference_in_changes_between_members_as_percent_of_their_mean_size": 142.9}, "HSE06-D3 against CCSD(T)-corrected": {"on_each_member's_sign": {"agree": 2, "disagree": 0}, "on_each_pair's_order": {"agree": 1, "disagree": 0}, "mean_difference": -0.12, "mean_absolute_difference_as_percent_of_the_mean_size": 34.8, "mean_absolute_difference_in_changes_between_members_as_percent_of_their_mean_size": 0.0}, "ωB97M-V against CCSD(T)-corrected": {"on_each_member's_sign": {"agree": 2, "disagree": 0}, "on_each_pair's_order": {"agree": 1, "disagree": 0}, "mean_difference": -0.085, "mean_absolute_difference_as_percent_of_the_mean_size": 24.6, "mean_absolute_difference_in_changes_between_members_as_percent_of_their_mean_size": 14.3}}}]}